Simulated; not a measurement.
{"material": "F-43m GaN(100) on P-4m2 HgCdTe₂(001) [zincblende (100)]", "family": "junctions of semiconductors and insulators", "design": {"substrate": "HgCdTe2", "film": "GaN F-43m", "fit": 1}, "method": "One abrupt interface between two stoichiometric slabs in vacuum, at 0 K, with the film strained to the substrate. Indices are on the axes of each space group's standard setting. Each crystal was relaxed beforehand in r²SCAN+rVV10 in VASP. The learned potential PET-MAD ranked its faces and endings, and with D3 chose the arrangement, and but for magnetic metals and some other magnets set the film's thinning and inner displacements and each slab's far face, which DFT holds as they are. r²SCAN+rVV10 in our DFT code (PAW, 480 eV, dipole correction) relaxed up to 6 Å on each side of the interface, and the same atoms of each slab alone, for up to three pairs of endings. The values are those of the pair with the highest work of separation less the cost of its two cuts, which is the potential's less what the bare slabs gain in DFT. Band edges are those of the unstrained bulk crystals in HSE06, plus any spin–orbit shift from r²SCAN in VASP, lined up by the atoms' potentials in each slab's middle, and followed to the interface along any field there.", "check_against_measurements": {"summary": "The valence offsets were compared with published measurements on 103 pairs, whatever face was measured, and the conduction offsets on 40, many of them derived from measured gaps. They were 0.91 and 0.93 eV off (root mean square). Half of the valence offsets were within 0.38 eV, but 19 missed by over 1 eV, and the worst by 3.9 eV. Sorted afterwards, those with a face that is said to be made neutral by a partly filled plane, or with a warning of a field, did no better than predicting no change, and those with a gap of over 6 eV were about 1.2 eV off. The work and the dipole are unchecked. About a fifth of the library was added after this comparison: most of its magnets, ordered alloys and semimetals, every crystal of over 24 atoms, and those with Pr, Nd or a noble gas.", "properties": {"valence offset": {"bar": "missed, with a mean error in a change of 0.92 eV, against a bar of 0.35 and 1.76 for predicting no change", "least_change_taken_as_resolved": "0.95 eV"}, "conduction offset": {"bar": "missed, with a mean error in a change of 0.70 eV, against a bar of 0.35 and 1.42 for predicting no change", "least_change_taken_as_resolved": "0.95 eV"}}}, "warnings": ["Spin–orbit coupling may close or invert HgCdTe₂'s gap, which these edges don't allow for, so they may be out by a few tenths of an eV.", "Under this face, HgCdTe₂'s ordered cell has planes with unlike shares of Hg and Cd, where a random alloy's are alike. So its bare levels and the values belong to this ordering and ending, and needn't be the alloy's.", "HgCdTe₂ is a small ordered cell, which stands for a crystal whose mixed atoms are usually disordered. Its gap and band edges may differ from a random one's by a few tenths of an eV.", "Nothing tests how far the two crystals would react in time, or whether this interface could be grown. Other faces, endings or oxygen contents can give very different values."], "caution": "Some of these results are doubtful; see the notes after them.", "substrate": {"formula": "HgCdTe2", "space_group": "P-4m2", "lattice_lengths_A": [4.609, 4.609, 6.555], "face": "(001)", "cells_in_the_ending": 2, "outer_planes_before_relaxing": "Hg, Te₂ at 1.6 Å", "on_the_relaxed_bare_face": "each element's outermost atom lies at a depth of 0.0 Å for Hg, 0.1 Å for Te and 1.8 Å for Cd", "hse06_gap_eV": 0.43, "r2scan_rvv10_gap_without_spin_orbit_coupling_eV": 0.29, "spin_orbit_coupling_included": true, "bare_ionisation_energy_eV": 5.08, "bare_electron_affinity_eV": 4.65}, "film": {"formula": "GaN", "space_group": "F-43m", "lattice_lengths_A": [4.497, 4.497, 4.497], "face": "(100)", "cells_in_the_ending": 2, "outer_planes_before_relaxing": "N, Ga₂ at 1.1 Å, N₂ at 2.2 Å", "on_the_relaxed_bare_face": "each element's outermost atom lies at a depth of 0.0 Å for N and 1.2 Å for Ga", "note": "The lattice lengths are the unstrained crystal's, and the bare levels the strained film's.", "hse06_gap_eV": 3.0, "r2scan_rvv10_gap_without_spin_orbit_coupling_eV": 2.14, "spin_orbit_coupling_included": true, "bare_ionisation_energy_eV": 9.12, "bare_electron_affinity_eV": 6.12}, "fit": "4 cells of GaN(100) on 2 of HgCdTe₂(001), with [01-1] along [110], in 42.5 Å² and 104 atoms; the film is strained by +2.5% and +2.5% in the plane and −2.7% along its normal", "values": {"valence_offset_eV": -1.6, "conduction_offset_eV": 0.97, "work_of_separation_J_per_m2": 1.81, "shortest_distance_across_A": 2.1, "interface_dipole_eV": 2.44, "alignment": "straddling (type I), with the lower conduction edge in HgCdTe₂ and the higher valence edge in HgCdTe₂"}, "standard_errors": {}, "definitions": {"valence_offset_eV": "The film's valence edge less the substrate's.", "conduction_offset_eV": "The film's conduction edge less the substrate's.", "work_of_separation_J_per_m2": "The energy to part the interface into two relaxed slabs, with the film still strained.", "shortest_distance_across_A": "The shortest distance between an atom of the substrate and one of the film.", "interface_dipole_eV": "How far joining raises the film's levels against the substrate's, from where a common vacuum level puts them."}, "search": ["the learned potential PET-MAD, with D3's dispersion, relaxed 32 placings of 2 pairs of endings, and has a work of separation of 1.66 J/m² for this one", "HgCdTe₂(001) is made neutral by a partly filled outer plane, and ends, before relaxing and in 2 cells of its face, in Hg, Te₂ at 1.6 Å", "GaN(100) is made neutral by a partly filled outer plane, and ends, before relaxing and in 2 cells of its face, in N, Ga₂ at 1.1 Å, N₂ at 2.2 Å", "HgCdTe₂'s indices are on its ordered cell's axes, and its (001) is the (100) face of its parent zincblende"], "other_endings": ["in the same DFT with GaN ending in Ga, N₂ at 1.1 Å, Ga₂ at 2.2 Å, which ranks 0.31 J/m² behind: valence offset −0.59 eV, conduction offset +1.98 eV, dipole −0.03 eV and work of separation 1.07 J/m², with a bare ionisation energy of 5.65 eV for GaN and N–Hg nearest across (its joined cell's furthest atom, of Hg, moved 1.79 Å; less sure, for a rearranged joined cell and a rearranged bare slab)"], "bonding": "shortest distance across 2.10 Å (N–Cd, the film's atom first); contacts within 1.17 times their covalent radii and 0.7 Å of both atoms' shortest: N–Cd 2.4 per nm² at 2.10 Å, N–Te 2.4 per nm² at 2.30 Å, N–Hg 2.4 per nm² at 2.32 Å, Ga–Te 9.4 per nm² at 2.69–2.74 Å", "structure": {"cell_A": [[4.609, 4.609, 0.0], [-4.609, 4.609, 0.0], [0.0, 0.0, 57.6]], "symbols": "Hg Te Te Cd Cd Te Te Hg Hg Te Te Cd Cd Te Te Hg Hg Te Te Cd Cd Te Te Hg Hg Te Te Cd Cd Te Te Hg N Ga Ga N N Ga Ga N N Ga Ga N N Ga Ga N N Ga Ga N N Ga Ga N N Ga Ga N N Ga Ga N N Ga Ga N N Ga Ga N N Ga Ga N N Ga Ga N N Ga Ga N N Ga Ga N N Ga Ga N N Ga Ga N N Ga Ga N N Ga Ga N", "substrate_atoms": 32, "positions_from_the_learned_potential_A": [[0.0, 0.0, 6.87], [0.0, 6.58, 6.97], [-0.0, 2.63, 6.98], [-2.3, 6.91, 8.68], [2.3, 6.9, 8.68], [2.32, 4.6, 10.31], [-2.32, 4.6, 10.31], [0.0, 0.0, 11.96], [0.0, 4.61, 11.96], [-0.0, 6.91, 13.6], [0.0, 2.3, 13.6], [-2.3, 6.91, 15.23], [2.3, 6.91, 15.23], [2.3, 4.61, 16.87], [-2.3, 4.61, 16.87], [0.0, 0.0, 18.51], [0.0, 4.61, 18.51], [-0.0, 6.91, 20.16], [0.0, 2.3, 20.16], [-2.3, 6.91, 21.79], [2.3, 6.91, 21.79], [2.3, 4.61, 23.42], [-2.3, 4.61, 23.42], [0.0, 0.0, 25.07], [0.0, 4.61, 25.07], [0.25, 6.9, 26.75], [-0.15, 2.32, 26.73], [-2.25, 6.89, 27.87], [-0.87, 2.95, 29.33], [2.84, 4.1, 30.16], [-2.67, 4.89, 30.06], [0.95, 6.01, 29.45], [2.26, 6.94, 50.73], [1.3, 3.26, 49.53], [3.2, 5.98, 49.54], [2.25, 4.63, 48.47], [-0.06, 2.32, 48.47], [1.08, 5.76, 47.37], [3.42, 3.49, 47.37], [2.25, 6.93, 46.3], [4.55, 4.62, 46.28], [1.1, 3.47, 45.19], [3.4, 5.78, 45.19], [2.25, 4.62, 44.1], [-0.05, 2.32, 44.1], [1.1, 1.17, 43.0], [-1.21, 3.47, 43.0], [2.25, 6.93, 41.91], [4.55, 4.62, 41.91], [1.1, 3.47, 40.82], [3.4, 5.78, 40.82], [2.25, 4.62, 39.72], [-0.05, 2.32, 39.72], [1.1, 5.78, 38.63], [3.4, 3.47, 38.63], [2.25, 6.93, 37.53], [4.55, 4.62, 37.53], [1.09, 3.47, 36.46], [3.4, 5.78, 36.46], [2.24, 4.63, 35.36], [-0.06, 2.33, 35.35], [1.11, 1.17, 34.32], [-1.2, 3.49, 34.25], [2.24, 6.93, 33.13], [4.56, 4.62, 33.25], [0.98, 8.03, 32.12], [-1.06, 1.24, 32.14], [0.07, 2.2, 31.07], [2.26, 2.33, 50.73], [1.3, 7.87, 49.53], [-1.41, 5.98, 49.54], [-2.36, 4.63, 48.47], [-0.06, 6.93, 48.47], [1.08, 1.15, 47.37], [-1.19, 3.49, 47.37], [2.25, 2.32, 46.3], [-0.06, 4.62, 46.28], [1.1, 8.08, 45.19], [-1.21, 5.78, 45.19], [-2.36, 4.62, 44.1], [-0.05, 6.93, 44.1], [1.1, 5.78, 43.0], [3.4, 3.47, 43.0], [2.25, 2.32, 41.91], [-0.05, 4.62, 41.91], [1.1, 8.08, 40.82], [-1.21, 5.78, 40.82], [-2.36, 4.62, 39.72], [-0.05, 6.93, 39.72], [1.1, 1.17, 38.63], [-1.21, 3.47, 38.63], [2.25, 2.32, 37.53], [-0.05, 4.62, 37.53], [1.1, 8.08, 36.46], [-1.2, 5.77, 36.46], [-2.34, 4.61, 35.36], [-0.05, 6.92, 35.36], [1.1, 5.77, 34.26], [3.39, 3.47, 34.31], [2.26, 2.31, 33.23], [-0.04, 4.64, 33.11], [1.07, 3.37, 32.08], [-1.18, 5.86, 32.07], [-0.23, 7.11, 31.03]], "relaxed_positions_A": [[0.0, 0.0, 6.87], [0.0, 6.58, 6.97], [-0.0, 2.63, 6.98], [-2.3, 6.91, 8.68], [2.3, 6.9, 8.68], [2.32, 4.6, 10.31], [-2.32, 4.6, 10.31], [0.0, 0.0, 11.96], [0.0, 4.61, 11.96], [0.0, 6.91, 13.6], [0.0, 2.3, 13.6], [-2.3, 6.91, 15.23], [2.3, 6.91, 15.23], [2.3, 4.61, 16.87], [-2.3, 4.61, 16.87], [0.0, 0.0, 18.51], [0.0, 4.61, 18.51], [0.0, 6.91, 20.16], [0.0, 2.3, 20.16], [-2.3, 6.91, 21.79], [2.3, 6.91, 21.79], [2.3, 4.61, 23.42], [-2.3, 4.61, 23.42], [0.0, 0.0, 25.07], [0.0, 4.61, 25.07], [0.28, 6.92, 26.7], [-0.11, 2.32, 26.7], [-2.21, 6.87, 27.88], [-0.84, 2.86, 29.31], [2.88, 4.05, 30.2], [-2.59, 4.84, 30.04], [0.94, 5.95, 29.45], [2.27, 6.95, 50.76], [1.31, 3.27, 49.56], [3.2, 5.98, 49.57], [2.25, 4.63, 48.5], [-0.05, 2.32, 48.5], [1.09, 5.77, 47.39], [3.42, 3.49, 47.4], [2.26, 6.93, 46.33], [4.56, 4.63, 46.31], [1.1, 3.48, 45.22], [3.41, 5.78, 45.22], [2.25, 4.63, 44.13], [-0.05, 2.32, 44.13], [1.1, 1.17, 43.03], [-1.2, 3.48, 43.03], [2.25, 6.93, 41.94], [4.56, 4.63, 41.94], [1.1, 3.48, 40.84], [3.41, 5.78, 40.84], [2.25, 4.63, 39.75], [-0.05, 2.32, 39.75], [1.1, 5.78, 38.66], [3.41, 3.48, 38.66], [2.25, 6.93, 37.56], [4.56, 4.63, 37.56], [1.1, 3.48, 36.48], [3.4, 5.78, 36.47], [2.25, 4.63, 35.38], [-0.06, 2.34, 35.38], [1.11, 1.17, 34.33], [-1.2, 3.49, 34.27], [2.24, 6.93, 33.16], [4.57, 4.62, 33.28], [0.99, 8.03, 32.13], [-1.06, 1.24, 32.16], [0.06, 2.21, 31.1], [2.27, 2.34, 50.76], [1.31, 7.88, 49.56], [-1.41, 5.98, 49.57], [-2.36, 4.63, 48.5], [-0.05, 6.93, 48.5], [1.09, 1.16, 47.39], [-1.19, 3.49, 47.4], [2.26, 2.32, 46.33], [-0.05, 4.63, 46.31], [1.1, 8.08, 45.22], [-1.2, 5.78, 45.22], [-2.35, 4.63, 44.13], [-0.05, 6.93, 44.13], [1.1, 5.78, 43.03], [3.41, 3.48, 43.03], [2.25, 2.32, 41.94], [-0.05, 4.63, 41.94], [1.1, 8.08, 40.84], [-1.2, 5.78, 40.84], [-2.35, 4.63, 39.75], [-0.05, 6.93, 39.75], [1.1, 1.17, 38.66], [-1.2, 3.48, 38.66], [2.25, 2.32, 37.56], [-0.05, 4.63, 37.56], [1.11, 8.08, 36.48], [-1.2, 5.78, 36.48], [-2.34, 4.62, 35.39], [-0.04, 6.92, 35.39], [1.1, 5.78, 34.28], [3.4, 3.46, 34.32], [2.26, 2.31, 33.25], [-0.04, 4.64, 33.15], [1.06, 3.37, 32.09], [-1.17, 5.85, 32.09], [-0.24, 7.12, 31.06]], "largest_force_eV_per_A": 0.078}, "notes_on_the_results": {"known_limit": "Our DFT code often warns that a k-mesh, which is shifted off Γ, lacks the crystal's symmetry. For 107 bulk crystals with that warning, the HSE06 gaps were within 0.1 eV of VASP's. Its effect on the slabs is untested. ", "warnings": ["HgCdTe₂'s bare levels, and so the dipole, are those of its partly filled plane, and may be far from a real surface's. So may the line-up, where the crystals hardly bond.", "Alone, the slab of GaN has states deep in its gap, as a face that isn't fully reconstructed does. Its bare levels, the dipole and the work may therefore be far from a real surface's, and so may the line-up where the crystals hardly bond.", "The joined cell has rearranged, moving an atom of Hg in HgCdTe₂ by 2.7 Å, and another search could end elsewhere.", "Alone, the slab of HgCdTe₂ has rearranged, moving an atom of Hg by 1.5 Å. Its bare levels are that slab's, and the work is measured against it."]}, "run_times": ["structure search with the learned potential PET-MAD and D3 (104 atoms): 222 s on 16 vCPUs (Intel Xeon).", "r²SCAN+rVV10 potentials and edges of a bulk crystal in our DFT code, 2 runs (2 to 4 atoms): 4 to 6 s each on 16 vCPUs (AMD EPYC).", "HSE06 band edges of a bulk crystal in our DFT code, 2 runs (2 to 4 atoms): 4 to 8 s each on 16 vCPUs (AMD EPYC).", "r²SCAN+rVV10 relaxation of a slab in our DFT code, 5 runs (32 to 104 atoms): 34 to 673 s each on 16 vCPUs (AMD EPYC).", "r²SCAN+rVV10 single point of a slab in our DFT code, 5 runs (32 to 104 atoms): 34 to 254 s each on 16 vCPUs (AMD EPYC, Intel Xeon)."]}